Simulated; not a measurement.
{"title": "N dissolved in Cu, between its sites and at its vacancies", "series": ["Light impurities in Cu, at vacancies", "Light impurities in Cu, between the sites", "N in elemental metals, at vacancies", "N in elemental metals, between the sites"], "method": "Plane-wave PAW DFT in VASP 6.6.1, in a neutral periodic cell of the ideal crystal, of fixed size, with no spin–orbit coupling. The supercells have no spin, though PBEsol tested the guest's main structures for a moment. The learned potentials PET-MAD-S 1.6 and PET-OMat-S 1.0 proposed structures and shaped the optimiser's steps, and give none of the values. r²SCAN relaxed them with quicker settings: a coarse 2×2×2 k-mesh, a smearing of 0.2 eV, a cutoff of 400 eV, and softer PAW datasets, some with fewer semicore shells. Those also gave the guest's force constants, by central differences with the host held still. Its final energies are single points at 500 eV, with the recommended or harder datasets, on a 6×6×6 mesh in the coarse mesh's density (Harris's energy), extrapolated from a smearing of 0.1 eV to none. For those each structure was given any symmetry that it had within 0.1 Å, and stretched to those datasets' lattice, which was relaxed at 800 eV. r²SCAN+rVV10, PBEsol and RPBE gave single points at those structures on the coarse mesh, stretched to each one's own lattice (for r²SCAN+rVV10 only to first order, by the pressure), and take r²SCAN's correction for the mesh and its force constants. Each relaxed its own gases and elements.", "search": "Each potential relaxed the guest from starts all over the crystal and within 2.8 Å of each vacancy, and shook the lowest forms. r²SCAN screened the unlike low ones by single points, and relaxed the likeliest. A lower form can be missed, and the guest meets no other defect or guest. Twenty random cases were searched again, harder and from another seed but with the same potentials. They gave no lower interstitial, and one trap that was 0.04 eV lower. ", "definitions": "A solution energy is that of putting one guest atom in the crystal, in the lowest form found, and is positive where that costs energy. It's static unless it has the zero-point energies, of the guest and the gas alone. At a vacancy the guest may take the empty site or lie beside it, and the removed atom joins the host. A binding energy is that gained when an interstitial guest meets a vacancy that is already there. A solubility is the guests per host atom in equilibrium with 1 bar of each named gas, for an ideal gas and guests that don't meet. Above about −2 it only says how far the guest's activity must fall for the solution to be dilute, and any compound that the guest forms with the host would cap it. Values at a temperature count the guest's own harmonic vibrations and its equivalent places, but not the host's vibrations, expansion, melting or changes of phase, which can be worth a decade or two. A relaxation volume is the defect's swelling of the crystal at a fixed shape: the rise in the cell's pressure times its volume, over the bulk modulus for an even scaling of the perfect crystal. A free crystal's can differ much where the crystal is anisotropic or its atoms shift under pressure, and a small one even in sign. The strain energy is roughly what the even swelling would release, and hasn't been taken off.", "known_errors": "The main method was set against measurements of B, C, N or O in metals, few of which are the metals of chips: 4 heats of solution were off by 35% on average (0.32 eV, at worst 0.76, and 1 too high), and their changes between hosts by 29%, with the right sign in 3 of the 3 large ones; 3 heats of solution under −2 eV were off by 3% on average (0.18 eV, at worst 0.25, and 2 too high), and their changes between hosts by 15%, with the right sign in 2 of the 2 large ones; 3 solubilities were off by 1.6 decades on average (at worst 1.6, and 1 too high). That missed our marks for the heats of solution. Any other quantity here is unchecked. In tests, a still finer mesh moved solution and binding energies by up to 0.07 eV (6%) in eight cases, harder datasets at 600 eV by up to 0.04 eV (1%) in six, and a self-consistent density moved five solution energies by up to 0.03 eV (1%). Seventeen metals' vacancies were within 3% of a second program's. The fine mesh's own correction can be 0.6 eV (20 to 60%), so the other methods, which borrow it, aren't wholly independent. The cell's size wasn't tested. Relaxation volumes come from the coarse mesh, and were up to 12% off for five interstitials, and probably about 20% for copper's vacancy, though one doubtful test gave 50%.", "host": {"name": "Cu", "structure": "face-centred cubic", "space_group": "Fm-3m (225)", "r²SCAN lattice constants, Å": [3.574, 3.574, 3.574], "r²SCAN bulk modulus, under a uniform stretch with no relaxation, GPa": 162, "supercell": "108 sites, about 11 Å or more from their images"}, "forms": {"as an interstitial": {"solution energy, eV": {"from N₂ gas": {"static": {"r²SCAN": 1.97, "r²SCAN+rVV10": 1.9, "PBEsol": 1.88, "RPBE": 2.36}, "with zero-point energies": {"r²SCAN": 1.99, "r²SCAN+rVV10": 1.92, "PBEsol": 1.9, "RPBE": 2.38}}, "from NH₃, leaving H₂": {"static": {"r²SCAN": 2.96, "r²SCAN+rVV10": 2.9, "PBEsol": 3.11, "RPBE": 3.18}, "with zero-point energies": {"r²SCAN": 2.54, "r²SCAN+rVV10": 2.48, "PBEsol": 2.69, "RPBE": 2.77}}}, "agreement": "r²SCAN, r²SCAN+rVV10, PBEsol and RPBE put the static solution energy from N₂ gas from 1.88 to 2.36 eV, a spread of 24% of r²SCAN's value.", "log₁₀ of the solubility in this form": {"under N₂": {"100 °C": {"r²SCAN": -31.0, "r²SCAN+rVV10": -30.2, "PBEsol": -29.9, "RPBE": -36.4}, "400 °C": {"r²SCAN": -19.2, "r²SCAN+rVV10": -18.7, "PBEsol": -18.6, "RPBE": -22.2}, "800 °C": {"r²SCAN": -13.6, "r²SCAN+rVV10": -13.3, "PBEsol": -13.2, "RPBE": -15.5}}, "under NH₃ and H₂": {"100 °C": {"r²SCAN": -34.3, "r²SCAN+rVV10": -33.5, "PBEsol": -36.4, "RPBE": -37.4}, "400 °C": {"r²SCAN": -18.5, "r²SCAN+rVV10": -18.0, "PBEsol": -19.6, "RPBE": -20.2}, "800 °C": {"r²SCAN": -10.9, "r²SCAN+rVV10": -10.6, "PBEsol": -11.6, "RPBE": -12.0}}}, "r²SCAN's lowest form": {"form": "The guest lies 1.79 Å from the nearest site, which is one of Cu.", "guest's nearest atoms' distances, Å": {"Cu": [1.92, 1.92, 1.92, 1.92, 1.92, 1.92]}, "guest's Bader charge, e": -1.18, "guest's Bader volume, Å³": 8.3, "quanta of the guest's vibrations, meV": [64, 64, 64], "relaxation volume, Å³": 9.6, "strain energy of the fixed cell, eV": 0.04, "atoms around the guest (x y z from it, Å)": "Cu 0.00 -1.92 0.00; Cu -1.92 0.00 0.00; Cu 0.00 0.00 -1.92; Cu 0.00 0.00 1.92; Cu 1.92 0.00 0.00; Cu 0.00 1.92 0.00; Cu -1.82 -1.82 -1.82; Cu -1.82 -1.82 1.82; Cu 1.82 -1.82 -1.82; Cu 1.82 -1.82 1.82; Cu -1.82 1.82 -1.82; Cu -1.82 1.82 1.82; Cu 1.82 1.82 -1.82; Cu 1.82 1.82 1.82"}}, "at a vacancy": {"lone vacancy's formation energy, eV": {"r²SCAN": 1.16, "r²SCAN+rVV10": 1.26, "PBEsol": 1.25, "RPBE": 0.95}, "solution energy, with the making of the vacancy, eV": {"from N₂ gas": {"static": {"r²SCAN": 2.76, "r²SCAN+rVV10": 2.76, "PBEsol": 2.74, "RPBE": 3.01}, "with zero-point energies": {"r²SCAN": 2.77, "r²SCAN+rVV10": 2.77, "PBEsol": 2.75, "RPBE": 3.03}}, "from NH₃, leaving H₂": {"static": {"r²SCAN": 3.75, "r²SCAN+rVV10": 3.76, "PBEsol": 3.97, "RPBE": 3.83}, "with zero-point energies": {"r²SCAN": 3.32, "r²SCAN+rVV10": 3.33, "PBEsol": 3.54, "RPBE": 3.41}}}, "binding energy, eV": {"static": {"r²SCAN": 0.36, "r²SCAN+rVV10": 0.4, "PBEsol": 0.39, "RPBE": 0.3}, "with zero-point energies": {"r²SCAN": 0.37, "r²SCAN+rVV10": 0.41, "PBEsol": 0.4, "RPBE": 0.3}}, "agreement": "r²SCAN, r²SCAN+rVV10, PBEsol and RPBE put the static binding energy from 0.30 to 0.40 eV, a spread of 28% of r²SCAN's value.", "log₁₀ of the vacancies per host atom that would trap half of the guests": {"100 °C": {"r²SCAN": -5.9, "r²SCAN+rVV10": -6.4, "PBEsol": -6.2, "RPBE": -5.0}, "400 °C": {"r²SCAN": -3.7, "r²SCAN+rVV10": -3.9, "PBEsol": -3.9, "RPBE": -3.2}, "800 °C": {"r²SCAN": -2.7, "r²SCAN+rVV10": -2.8, "PBEsol": -2.8, "RPBE": -2.3}}, "log₁₀ of the solubility in this form, with vacancies in equilibrium": {"under N₂": {"100 °C": {"r²SCAN": -40.8, "r²SCAN+rVV10": -40.8, "PBEsol": -40.5, "RPBE": -44.2}, "400 °C": {"r²SCAN": -24.2, "r²SCAN+rVV10": -24.2, "PBEsol": -24.0, "RPBE": -26.1}, "800 °C": {"r²SCAN": -16.4, "r²SCAN+rVV10": -16.4, "PBEsol": -16.3, "RPBE": -17.6}}, "under NH₃ and H₂": {"100 °C": {"r²SCAN": -44.0, "r²SCAN+rVV10": -44.1, "PBEsol": -47.0, "RPBE": -45.3}, "400 °C": {"r²SCAN": -23.4, "r²SCAN+rVV10": -23.5, "PBEsol": -25.1, "RPBE": -24.1}, "800 °C": {"r²SCAN": -13.7, "r²SCAN+rVV10": -13.7, "PBEsol": -14.7, "RPBE": -14.1}}}, "in r²SCAN": {"form": "The guest lies 1.63 Å from the nearest site, which is one of Cu. Site with no atom of its own within 0.7 Å: Cu (1.6 Å from the guest).", "guest's nearest atoms' distances, Å": {"Cu": [1.89, 1.89, 1.89, 1.89, 1.98]}, "guest's Bader charge, e": -1.1, "guest's Bader volume, Å³": 10.0, "quanta of the guest's vibrations, meV": [36, 70, 70], "relaxation volume, Å³": 3.9, "strain energy of the fixed cell, eV": 0.01, "atoms around the guest (x y z from it, Å)": "Cu -0.12 0.00 1.89; Cu -0.12 0.00 -1.89; Cu -0.12 1.89 0.00; Cu -0.12 -1.89 0.00; Cu -1.98 0.00 0.00; Cu 1.66 1.81 1.81; Cu 1.66 1.81 -1.81; Cu 1.66 -1.81 1.81; Cu 1.66 -1.81 -1.81; Cu -1.96 1.81 1.81; Cu -1.96 1.81 -1.81; Cu -1.96 -1.81 1.81; Cu -1.96 -1.81 -1.81"}}}, "run_times": ["a perfect crystal, relaxed in r²SCAN in VASP, 3 runs (1 atoms): 43 to 139 s each on 32 vCPUs (AMD EPYC).", "a perfect crystal, relaxed in PBEsol in VASP, 2 runs (1 atoms): 47 to 59 s each on 32 vCPUs (AMD EPYC).", "a perfect crystal, relaxed in RPBE in VASP, 2 runs (1 atoms): 54 to 70 s each on 32 vCPUs (AMD EPYC, Intel Xeon).", "a perfect crystal, relaxed in r²SCAN+rVV10 in VASP, 2 runs (1 atoms): 77 to 83 s each on 32 vCPUs (Intel Xeon).", "a reference gas, relaxed in r²SCAN in VASP, with its vibrations, 3 runs (2 to 4 atoms): 197 to 542 s each on 16 vCPUs (AMD EPYC).", "a reference gas, relaxed in PBEsol in VASP, with its vibrations, 3 runs (2 to 4 atoms): 131 to 211 s each on 16 vCPUs (AMD EPYC).", "a reference gas, relaxed in RPBE in VASP, with its vibrations, 3 runs (2 to 4 atoms): 90 to 210 s each on 16 vCPUs (AMD EPYC).", "a reference gas, relaxed in r²SCAN+rVV10 in VASP, with its vibrations, 3 runs (2 to 4 atoms): 550 to 1,448 s each on 16 vCPUs (AMD EPYC).", "single points in r²SCAN and r²SCAN+rVV10 in VASP, with Bader charges by critic2, and r²SCAN's levels on the fine mesh, 6 runs (107 to 109 atoms): 1,511 to 4,817 s each on 32 vCPUs (AMD EPYC, Intel Xeon).", "a PBEsol single point in VASP, on the coarse mesh, 6 runs (107 to 109 atoms): 503 to 1,323 s each on 16 vCPUs (AMD EPYC).", "a RPBE single point in VASP, on the coarse mesh, 6 runs (107 to 109 atoms): 544 to 1,223 s each on 16 vCPUs (AMD EPYC, Intel Xeon).", "a search for forms and paths with the learned potential PET-MAD-S 1.6, which only proposes structures (109 atoms): 888 s on 8 vCPUs (AMD EPYC).", "a search for forms and paths with the learned potential PET-OMat-S 1.0, which only proposes structures (109 atoms): 288 s on 8 vCPUs (AMD EPYC).", "the choice of the next runs, with any further paths from the learned potential PET-MAD-S 1.6, 3 runs: 2 to 3 s each on 4 vCPUs (AMD EPYC).", "a r²SCAN single point in VASP, to screen a proposed structure, 8 runs (108 to 109 atoms): 541 to 788 s each on 16 vCPUs (AMD EPYC, Intel Xeon).", "a r²SCAN relaxation in VASP, with the guest's force constants, 2 runs (108 to 109 atoms): 2,436 to 3,033 s each on 32 vCPUs (AMD EPYC).", "a r²SCAN search for a saddle in VASP, with the guest's force constants and a descent to its ends, 2 runs (109 atoms): 4,756 to 4,769 s each on 32 vCPUs (AMD EPYC).", "PBEsol single points in VASP, with and without spin, 3 runs (108 to 109 atoms): 1,479 to 1,892 s each on 16 vCPUs (AMD EPYC, Intel Xeon).", "a search for single sites' forms with the learned potential PET-MAD-S 1.6, which only proposes structures (107 atoms): 219 s on 4 vCPUs (AMD EPYC).", "a search for single sites' forms with the learned potential PET-OMat-S 1.0, which only proposes structures (107 atoms): 109 s on 4 vCPUs (AMD EPYC).", "a r²SCAN relaxation in VASP (107 atoms): 879 s on 32 vCPUs (AMD EPYC).", "a search for the guest's forms at a vacancy with the learned potential PET-MAD-S 1.6, which only proposes structures (108 atoms): 297 s on 8 vCPUs (AMD EPYC).", "a search for the guest's forms at a vacancy with the learned potential PET-OMat-S 1.0, which only proposes structures (108 atoms): 150 s on 8 vCPUs (Intel Xeon)."]}